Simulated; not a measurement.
{"material": "amorphous Si₂₀Te₆₇.₂Se₁₂.₈", "family": "chalcogenide glasses", "design": {"Ge": 0, "As": 0, "Sb": 0, "Si": 20, "Ga": 0, "chalcogens": {"Te": 84, "Se": 16}}, "nominal_atomic_percent": {"Si": 20, "Te": 67.2, "Se": 12.8}, "method": "One small cell of this glass, which a learned potential quenched from the melt. r²SCAN-D3 in the DFT code relaxed the atoms without spin, in a cell whose volume the potential had set, and HSE06 was run on the result. A gap lies between a cell's highest filled and lowest empty levels at Γ. The gap without tail states leaves about four orbitals per hundred atoms out of each band. The formation energy is from the elements' crystals, with no correction. The quench is many orders of magnitude faster than any real melt's, and the glass has no hydrogen or pores, so a deposited film may be denser or lighter. This composition may crystallise or unmix when it is really melted. In tests r²SCAN-D3 lowered the potential's resting cells by 20 to 75 meV/atom, so the potential's structures are approximate.", "check_against_measurements": "None of these values has been checked against measurements.", "atoms_in_the_cell": {"Se": 11, "Si": 16, "Te": 55}, "shows_crystalline_order": false, "formation_energy_ev_per_atom": -0.004, "r2scan_gap_ev": 0.889, "r2scan_gap_without_tail_states_ev": 1.244, "hse06_gap_ev": 1.259, "hse06_gap_without_tail_states_ev": 1.678, "relaxation": {"converged": true, "steps": 26, "energy_change_ev": -3.098, "largest_force_left_ev_per_angstrom": 0.034}, "structure_from_the_learned_potential": {"cubic_cell_side_angstrom": 14.391, "positions_angstrom": {"Se": [[11.999, 1.072, 2.518], [5.569, 1.713, 0.797], [0.792, 9.028, 13.638], [14.22, 3.373, 11.38], [2.108, 12.569, 4.388], [12.266, 12.455, 4.957], [0.447, 10.828, 7.37], [5.554, 5.404, 1.286], [10.381, 3.277, 11.032], [8.771, 3.297, 7.719], [0.42, 7.495, 6.633]], "Si": [[2.32, 8.708, 11.984], [7.772, 5.952, 1.416], [6.354, 3.405, 2.087], [7.824, 8.922, 13.351], [10.152, 4.526, 9.102], [12.211, 4.336, 11.946], [2.155, 12.144, 6.639], [0.73, 11.327, 9.597], [6.64, 0.888, 4.511], [0.818, 0.045, 4.028], [13.181, 13.653, 3.243], [13.632, 7.756, 10.151], [7.032, 3.139, 9.215], [8.374, 13.138, 6.138], [0.155, 3.253, 13.661], [12.995, 7.115, 7.991]], "Te": [[8.178, 7.735, 3.149], [12.42, 4.65, 7.95], [8.842, 6.669, 9.398], [4.197, 10.682, 6.978], [6.732, 9.793, 1.064], [4.87, 3.09, 7.9], [4.888, 7.055, 5.259], [12.2, 14.211, 6.82], [1.569, 6.888, 10.406], [9.462, 12.401, 2.027], [6.018, 13.972, 6.599], [7.595, 1.116, 10.658], [3.974, 9.514, 4.459], [1.924, 1.616, 2.398], [12.224, 3.89, 0.039], [11.026, 8.564, 7.412], [13.671, 12.081, 1.346], [2.921, 3.308, 9.857], [8.28, 10.978, 4.82], [6.793, 5.188, 10.641], [6.184, 9.001, 11.398], [0.802, 0.896, 14.364], [2.977, 10.794, 10.683], [5.415, 13.865, 10.193], [5.953, 14.075, 2.412], [1.948, 4.916, 14.363], [9.952, 10.083, 12.609], [2.435, 14.268, 7.982], [9.314, 5.894, 4.964], [8.809, 6.608, 13.633], [2.43, 9.296, 1.294], [2.691, 5.638, 3.968], [3.909, 0.165, 12.379], [13.188, 10.197, 10.727], [9.129, 0.738, 4.783], [4.253, 2.957, 12.234], [5.427, 11.836, 13.9], [8.795, 12.582, 12.26], [11.979, 6.861, 11.829], [2.94, 11.945, 0.72], [0.202, 1.584, 5.982], [12.693, 2.878, 4.241], [0.45, 13.814, 9.878], [8.851, 3.692, 1.87], [5.724, 3.218, 4.533], [10.097, 14.03, 14.246], [11.864, 6.339, 4.008], [4.366, 7.521, 12.914], [1.18, 5.067, 6.234], [11.442, 10.483, 1.762], [11.932, 9.017, 4.766], [7.456, 9.348, 6.992], [7.824, 10.954, 9.23], [9.836, 12.76, 8.135], [0.479, 5.882, 2.1]]}}, "structure_relaxed_by_dft": {"cubic_cell_side_angstrom": 14.391, "positions_angstrom": {"Se": [[12.17, 1.287, 2.865], [6.767, 0.507, 1.156], [0.648, 9.021, 13.667], [14.36, 3.163, 11.339], [2.449, 12.836, 4.862], [12.708, 12.591, 5.016], [0.141, 11.146, 7.608], [5.474, 4.27, 0.796], [10.651, 3.166, 10.695], [8.811, 3.237, 7.616], [0.302, 7.639, 6.466]], "Si": [[2.263, 8.839, 12.037], [7.458, 5.425, 1.128], [6.571, 2.638, 2.002], [7.655, 8.696, 13.107], [10.169, 4.554, 8.917], [12.361, 4.187, 11.821], [2.002, 12.357, 7.075], [0.48, 11.45, 9.869], [6.549, 0.55, 4.757], [1.2, 0.223, 4.053], [13.485, 13.866, 3.291], [13.563, 7.797, 10.049], [7.05, 3.211, 9.113], [8.327, 13.04, 6.3], [0.141, 3.108, 13.647], [12.904, 7.269, 7.835]], "Te": [[7.152, 7.153, 2.983], [12.246, 4.834, 7.52], [9.028, 6.705, 9.564], [3.911, 10.826, 7.631], [6.794, 9.743, 0.872], [4.897, 2.5, 7.982], [5.305, 7.569, 6.675], [11.963, 14.348, 6.765], [1.643, 7.478, 10.01], [9.793, 12.856, 1.647], [6.077, 14.029, 7.047], [7.63, 1.648, 11.092], [4.056, 9.465, 5.21], [2.54, 1.388, 2.212], [12.119, 3.52, 14.241], [11.36, 9.157, 7.393], [13.837, 12.209, 1.417], [3.249, 4.274, 9.377], [7.666, 10.919, 4.956], [6.442, 5.61, 9.682], [6.06, 8.999, 11.128], [0.915, 0.805, 0.046], [2.72, 11.195, 11.102], [5.759, 14.111, 10.826], [5.696, 13.403, 2.937], [1.767, 4.961, 14.206], [9.893, 9.641, 12.503], [2.143, 0.007, 8.627], [8.938, 6.136, 4.82], [8.422, 6.276, 13.367], [2.11, 9.019, 1.387], [2.533, 5.922, 3.71], [3.591, 0.78, 12.319], [12.957, 10.153, 10.84], [9.069, 0.502, 4.745], [3.979, 3.446, 11.961], [5.219, 11.611, 13.939], [8.937, 12.135, 11.864], [12.349, 6.682, 11.975], [3.108, 11.572, 1.31], [0.531, 1.743, 5.967], [13.613, 3.187, 3.968], [14.337, 13.885, 10.233], [8.923, 3.501, 1.822], [5.536, 2.799, 4.285], [10.41, 13.764, 13.573], [11.346, 6.876, 3.749], [4.268, 7.546, 12.819], [1.251, 5.252, 5.999], [11.554, 10.668, 1.58], [11.572, 9.498, 4.514], [7.957, 8.99, 7.005], [7.606, 10.824, 9.082], [10.12, 12.735, 8.041], [0.42, 6.108, 1.929]]}}, "run_times": ["a learned potential's quench at 0.5 K/ps in LAMMPS, 4 melts to a run, 4 runs (399 to 400 atoms): 5,920 to 6,060 s each on 4 vCPUs (AMD EPYC).", "a learned potential's quench of 6 small cells in LAMMPS (79 atoms): 179 s on 4 vCPUs (AMD EPYC).", "r²SCAN-D3 relaxation, 6 runs (79 to 82 atoms): 231 to 786 s each on 16 vCPUs (Intel Xeon).", "r²SCAN-D3 single point, 6 runs (79 to 82 atoms): 24 to 56 s each on 16 vCPUs (AMD EPYC, Intel Xeon).", "HSE06 single point, 6 runs (79 to 82 atoms): 275 to 549 s each on 16 vCPUs (Intel Xeon)."]}